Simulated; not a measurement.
{"material": "LuRu3B2", "structure_type": "space group P6/mmm", "space_group": "P6/mmm (191)", "method": "Plane-wave PAW DFT, on a perfect, fully ordered crystal. r²SCAN, PBEsol and RPBE each relaxed it at 0 K within its space group, and searched its primitive cell for a lower electronic or magnetic state. Each keeps its own lattice. The main method is r²SCAN, whose lattice and moments any further method takes, with no such search. Spin–orbit coupling is left out unless it's named. The values are thermal means at 295 K over the interpolated bands' Fermi surface, of both spins. ρλ is the resistivity times the mean free path if every state has the same path, and at equal specularity and reflection a lower one usually means that walls and grain boundaries cost less. Its mean is that of the mean conductivity. The ballistic conductance is per area of the named plane. Sheets are counted in the double-zone scheme where the space group sticks bands together. A separate HSE06 run did search for a lower state, and the doubts give its result. These values have no lab check of their own.", "conventional_cell_by_method": {"r²SCAN": {"a_A": 5.4421, "c_A": 3.0056}, "PBEsol": {"a_A": 5.4194, "c_A": 2.987}, "RPBE": {"a_A": 5.5047, "c_A": 3.0341}}, "primitive_cell_in_r²SCAN": {"vectors_A": [[5.4421, 0.0, 0.0], [-2.721, 4.713, 0.0], [0.0, 0.0, 3.0056]], "fractional_sites": [["Lu", 0.0, 0.0, 0.0], ["Ru", 0.5, 0.0, 0.5], ["Ru", 0.0, 0.5, 0.5], ["Ru", 0.5, 0.5, 0.5], ["B", 0.3333, 0.6667, 0.0], ["B", 0.6667, 0.3333, 0.0]]}, "doubts": ["Some of these results are doubtful; see the notes after them."], "by_method": {"r²SCAN": {"rho_lambda_1e-16_ohm_m2": {"along a": 13.3, "along c": 8.43, "mean": 11.2}, "ballistic_conductance_1e15_S_m2": {"(0001)": 0.788, "(10-10)": 0.582, "(11-20)": 0.583, "(10-11)": 0.746, "mean over all planes": 0.672}, "area_of_both_spins_per_A2": 27.4, "mean_speed_1e5_m_s": 4.66, "states_per_eV_and_atom": 0.578}, "PBEsol": {"rho_lambda_1e-16_ohm_m2": {"along a": 13.4, "along c": 8.47, "mean": 11.2}, "ballistic_conductance_1e15_S_m2": {"(0001)": 0.777, "(10-10)": 0.577, "(11-20)": 0.576, "(10-11)": 0.743, "mean over all planes": 0.669}, "area_of_both_spins_per_A2": 27.3, "mean_speed_1e5_m_s": 4.69, "states_per_eV_and_atom": 0.553}, "RPBE": {"rho_lambda_1e-16_ohm_m2": {"along a": 13.9, "along c": 8.57, "mean": 11.5}, "ballistic_conductance_1e15_S_m2": {"(0001)": 0.767, "(10-10)": 0.56, "(11-20)": 0.559, "(10-11)": 0.729, "mean over all planes": 0.653}, "area_of_both_spins_per_A2": 26.6, "mean_speed_1e5_m_s": 4.39, "states_per_eV_and_atom": 0.613}, "r²SCAN with spin–orbit coupling": {"rho_lambda_1e-16_ohm_m2": {"along a": 13.9, "along c": 8.61, "mean": 11.5}, "ballistic_conductance_1e15_S_m2": {"(0001)": 0.773, "(10-10)": 0.561, "(11-20)": 0.562, "(10-11)": 0.725, "mean over all planes": 0.651}, "area_of_both_spins_per_A2": 26.5, "mean_speed_1e5_m_s": 4.46, "states_per_eV_and_atom": 0.587}, "LAK": {"rho_lambda_1e-16_ohm_m2": {"along a": 13.5, "along c": 8.36, "mean": 11.2}, "ballistic_conductance_1e15_S_m2": {"(0001)": 0.799, "(10-10)": 0.58, "(11-20)": 0.583, "(10-11)": 0.747, "mean over all planes": 0.67}, "area_of_both_spins_per_A2": 27.3, "mean_speed_1e5_m_s": 4.54, "states_per_eV_and_atom": 0.597}, "TASK": {"rho_lambda_1e-16_ohm_m2": {"along a": 13.3, "along c": 8.18, "mean": 11.0}, "ballistic_conductance_1e15_S_m2": {"(0001)": 0.807, "(10-10)": 0.585, "(11-20)": 0.587, "(10-11)": 0.763, "mean over all planes": 0.683}, "area_of_both_spins_per_A2": 27.8, "mean_speed_1e5_m_s": 4.95, "states_per_eV_and_atom": 0.556}, "HSE06": {"rho_lambda_1e-16_ohm_m2": {"along a": 12.7, "along c": 7.54, "mean": 10.3}, "ballistic_conductance_1e15_S_m2": {"(0001)": 0.892, "(10-10)": 0.624, "(11-20)": 0.636, "(10-11)": 0.817, "mean over all planes": 0.725}, "area_of_both_spins_per_A2": 29.6, "mean_speed_1e5_m_s": 5.02, "states_per_eV_and_atom": 0.593}}, "mean_rho_lambda": {"range_across_methods_as_percent_of_their_mean": 11.0, "over_copper's_in_the_same_functional": {"r²SCAN": 1.7, "PBEsol": 1.72, "RPBE": 1.66, "r²SCAN with spin–orbit coupling": 1.75, "LAK": 1.7, "TASK": 1.67, "HSE06": 1.57}}, "sheets_in_r²SCAN_at_0_K_with_at_least_1_percent_of_the_area": [{"copies": 1, "form": "open", "percent_of_the_area": 41.0, "mean_speed_1e5_m_s": 4.58}, {"copies": 1, "form": "open", "percent_of_the_area": 28.0, "mean_speed_1e5_m_s": 3.26}, {"copies": 1, "form": "closed, around holes", "percent_of_the_area": 23.0, "mean_speed_1e5_m_s": 6.45}, {"copies": 1, "form": "closed, around holes", "percent_of_the_area": 7.9, "mean_speed_1e5_m_s": 4.46}], "percent_of_the_projected_states_within_0.1_eV_of_the_Fermi_level_in_r²SCAN": {"Lu s": 1, "Lu d": 4, "Ru s": 1, "Ru p": 2, "Ru d": 86, "B p": 7}, "notes_on_the_results": {"doubts": ["In r²SCAN, PBEsol, RPBE and r²SCAN with spin–orbit coupling the program warned that its phonons hadn't converged with their meshes.", "Its lattice has imaginary harmonic phonons at 295 K in r²SCAN, PBEsol, RPBE and r²SCAN with spin–orbit coupling, of up to 4.4i meV. Whether the real crystal keeps this structure wasn't calculated.", "In HSE06 the program warned of a possible lower state, with a gap or unpaired spins, though true metals can get that warning too. A search of the primitive cell found one 4.3 meV an atom lower, with moments of up to 0.28 µB. All other HSE06 values here are of the higher state. In HSE06 the lower one's mean ρλ is 12.2e-16 Ω m², or 1.18 times the higher one's. Hybrids tend to overstate metals' magnetism, and no finer mesh was tried, so the real crystal may have no such state."]}, "run_times": ["r²SCAN relaxation of the crystal, with a search for lower electronic states, in the DFT code (6 atoms): 72 s on 32 vCPUs (AMD EPYC 9755).", "PBEsol relaxation of the crystal, with a search for lower electronic states, in the DFT code (6 atoms): 55 s on 32 vCPUs (Intel Xeon).", "RPBE relaxation of the crystal, with a search for lower electronic states, in the DFT code (6 atoms): 60 s on 32 vCPUs (Intel Xeon).", "r²SCAN Fermi surface, in the DFT code (6 atoms): 29 s on 16 vCPUs (Intel Xeon).", "PBEsol Fermi surface, in the DFT code (6 atoms): 12 s on 16 vCPUs (Intel Xeon).", "RPBE Fermi surface, in the DFT code (6 atoms): 9 s on 16 vCPUs (Intel Xeon).", "r²SCAN with spin–orbit coupling Fermi surface, in the DFT code (6 atoms): 48 s on 16 vCPUs (AMD EPYC 9755).", "LAK Fermi surface, in the DFT code (6 atoms): 12 s on 16 vCPUs (AMD EPYC).", "TASK Fermi surface, in the DFT code (6 atoms): 15 s on 16 vCPUs (Intel Xeon).", "HSE06 Fermi surface, in the DFT code (6 atoms): 78 s on 16 vCPUs (Intel Xeon).", "HSE06 Fermi surface after a search for lower electronic states, in the DFT code (6 atoms): 357 s on 16 vCPUs (Intel Xeon 6975P-C)."]}